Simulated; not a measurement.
{"property": "nucleation of a metal on a surface: a small cluster, flat against heaped", "metal": "Au", "atoms": 2, "substrate": "bare WC(0001), ending in W", "series": ["Au clusters on bare WC(0001), ending in W, by the number of atoms", "Clusters of 2 atoms on bare WC(0001), ending in W, by the metal", "Clusters of 2 Au atoms, by the substrate"], "slab": "The slab was cut from the bulk crystal, with 7 atomic layers, and W outermost on both sides. The lowest 3 are held at the bulk's places. Its cell has 84 atoms.", "method": "Plane-wave PAW DFT, with a dipole correction, a 3×3 k-mesh and 0.15 eV of Gaussian smearing, from which the energies are extrapolated to none. r²SCAN+rVV10 (cutoff 450 eV) chose the structures. RPBE (420 eV) and PBEsol (420 eV) relaxed those again wherever they give a value, with no wider search. All are on r²SCAN+rVV10's lattice. In the DFT code each final energy had a search for lower electronic states with collinear spins, which doesn't try every magnetic order. There is no spin–orbit, zero-point or thermal term, and no vibrations were calculated. The free atom is in each method's lowest state, which needn't be the real atom's.", "search": "The learned potentials PET-MAD-S v1.6.0 and PET-OMat-S v1.0.0 (with D3) and a third one relaxed 350 random, grown and altered starts, and any that split or came within 4.3 Å of its periodic image was dropped. r²SCAN+rVV10 at 450 eV on a 2×2 k-mesh shifted off Γ began to relax 13 of their low structures, and went on with 2, of which 2 had the full settings. A potential also chose some of the relaxations' steps, but every structure here ends on DFT's own forces (at most 0.06 eV/Å, or 0.08 in the other relaxed methods).", "definitions": "A cluster is heaped if an atom sits on top of others, or stands over 1.2 Å above one and clearly further from the slab, so an upright one counts. Any other is called flat, and can be tilted, puckered or even three-dimensional. Either may be a saddle. One under which a bond of the slab has parted counts apart, as reacted. Reactions, alloying and defects weren't searched for. But for their difference, the energies are of the lower of flat and heaped, and a positive binding is a gain.", "known_errors": "This method missed our own marks against measurements. In r²SCAN+rVV10, dimers' binding on metals had a median error of 47% (0.09 eV; always guessing the measured median gives 34%), too strong in 6 of 14, with the right sign in 10 of 11 changes over 0.1 eV. Lone atoms' binding, nearly all on metals, had a median error of 26% (0.53 eV; always guessing the measured median gives 15%), too strong in 21 of 26, with the right sign in 48 of 62 changes over 0.1 eV. Whether the flat cluster of six is the lower gave the observed wetting in 50 of 59 pairs, and wrongly said 'wets' in 9 and 'does not wet' in 0, while guessing that metals alone are wetted gets 50. No nitride, silica or passivated face was among these. A search of twice the effort from another seed, on 25 random pairs of this sort, ended over 0.1 eV lower for 8 of 129 structures and as much higher for 1 (by at most 1.2 eV, or 11% of that one's binding against free atoms). It found 6 forms that the first hadn't, and missed 3. With a denser mesh (and a metal one layer thicker) or a wider sheet, the binding per atom of 12 clusters of four against free atoms moved by at most 0.09 eV (2%). Heaped less flat moved by at most 0.11 eV (10% of its mean size), but for one case whose new search missed the lowest heap, by 2.0 eV.", "energies_eV": {"heaped less flat, for the whole cluster (positive if flat is lower)": {"r²SCAN+rVV10": 1.91, "RPBE": 1.16, "PBEsol": 1.8}, "binding per atom, against lone adatoms": {"r²SCAN+rVV10": -0.04, "RPBE": -0.06, "PBEsol": 0.01}, "binding of the last atom, against a lone adatom": {"r²SCAN+rVV10": -0.08, "RPBE": -0.12, "PBEsol": 0.02}, "energy per atom over the bulk metal": {"r²SCAN+rVV10": -0.3, "RPBE": -0.52, "PBEsol": -0.32}, "binding per atom, against free atoms": {"r²SCAN+rVV10": 4.12, "RPBE": 2.98, "PBEsol": 4.06}}, "agreement_on_the_sign": {"heaped less flat, for the whole cluster (positive if flat is lower)": "all 3 methods agree", "binding per atom, against lone adatoms": "too close to tell, as a value is within 0.04 eV of zero"}, "structures_in_r²SCAN+rVV10": {"surface_cell_ang": [[10.07, 0.0], [-5.04, 8.72]], "flat": {"shape": "a line", "raised_atoms": 0, "distances_between_neighbours_ang": [2.91], "each_atom's_nearest_in_the_slab_ang": ["W 2.68, W 2.70, W 2.72", "W 2.68, W 2.70, W 2.72"], "heights_over_the_clean_slab's_highest_atom_but_H_ang": [2.1, 2.1], "largest_move_of_a_slab_atom_but_H_ang": 0.07, "bader_charge_e": -1.05, "atoms'_Hirshfeld_moments_muB": [0.0, 0.0], "moment_of_the_cell_muB": 0.0, "work_function_eV": 4.25, "binding_within_the_cluster_lifted_off_and_frozen_eV": 1.82, "binding_of_that_frozen_cluster_to_the_slab_eV": 6.41, "distance_to_its_periodic_image_ang": 7.7, "atoms_from_its_middle_ang": ["Au 1.26 0.73 0.00", "Au -1.26 -0.73 0.00"], "nearest_slab_atoms_ang": ["W -0.45 0.78 -2.06", "W -0.41 -2.23 -2.08", "W 2.14 -0.76 -2.08", "W 2.14 2.23 -2.09", "W -3.00 -0.73 -2.09"]}, "heaped": {"shape": "a line", "raised_atoms": 1, "distances_between_neighbours_ang": [2.5], "each_atom's_nearest_in_the_slab_ang": ["W 4.88", "W 2.69, W 2.69, W 2.70"], "heights_over_the_clean_slab's_highest_atom_but_H_ang": [4.6, 2.1], "largest_move_of_a_slab_atom_but_H_ang": 0.04, "bader_charge_e": -0.73, "atoms'_Hirshfeld_moments_muB": [0.0, 0.0], "moment_of_the_cell_muB": 0.0, "work_function_eV": 5.53, "binding_within_the_cluster_lifted_off_and_frozen_eV": 2.46, "binding_of_that_frozen_cluster_to_the_slab_eV": 3.86, "distance_to_its_periodic_image_ang": 10.1, "atoms_from_its_middle_ang": ["Au -0.01 -0.02 1.25", "Au 0.01 0.02 -1.25"], "nearest_slab_atoms_ang": ["W 0.86 -1.46 -3.33", "W -1.70 0.02 -3.33", "W 0.86 1.50 -3.33"]}}, "lone_adatom": {"binding_against_the_free_atom_eV": {"r²SCAN+rVV10": 4.15, "RPBE": 3.03, "PBEsol": 4.05}, "in_r²SCAN+rVV10": {"each_atom's_nearest_in_the_slab_ang": ["W 2.69, W 2.69, W 2.69"], "heights_over_the_clean_slab's_highest_atom_but_H_ang": [2.07], "largest_move_of_a_slab_atom_but_H_ang": 0.06, "bader_charge_e": -0.51, "atoms'_Hirshfeld_moments_muB": [0.0], "moment_of_the_cell_muB": 0.0, "work_function_eV": 4.54}}, "free_atom's_unpaired_electrons": {"r²SCAN+rVV10": 1.0, "RPBE": 1.0, "PBEsol": 1.0}, "bulk_metal_cohesive_energy_eV": {"r²SCAN+rVV10": 3.82, "RPBE": 2.46, "PBEsol": 3.73}, "clean_slab_in_r²SCAN+rVV10": {"work_function_eV": 5.18}, "run_times": ["relaxations with a learned potential, and not DFT, 6 runs (85 to 86 atoms): 1 to 5 s each on one shared H100.", "search for a cluster's structures on the learned potential PET-MAD-S v1.6.0, 2 runs (85 to 86 atoms): 95 to 182 s each on 8 vCPUs (Intel Xeon).", "search for a cluster's structures on the learned potential PET-OMat-S v1.0.0, 2 runs (85 to 86 atoms): 63 to 174 s each on 8 vCPUs (AMD EPYC, Intel Xeon).", "r²SCAN+rVV10 points of a first look at a cluster, in the DFT code, 7 runs (85 to 86 atoms): 75 to 193 s each on 8 vCPUs (AMD EPYC, AMD EPYC 9755, Intel Xeon).", "r²SCAN+rVV10 points of a first look at a cluster (first steps chosen on PET-MAD-S v1.6.0, corrected to them), in the DFT code, 6 runs (85 to 86 atoms): 103 to 160 s each on 8 vCPUs (AMD EPYC 9755, Intel Xeon).", "r²SCAN+rVV10 points of a first look at a cluster (first steps chosen on PET-OMat-S v1.0.0, corrected to them), in the DFT code, 4 runs (86 atoms): 78 to 136 s each on 8 vCPUs (AMD EPYC, AMD EPYC 9755).", "r²SCAN+rVV10 points that relax a cluster (first steps chosen on PET-OMat-S v1.0.0, corrected to them), in the DFT code (86 atoms): 141 s on 8 vCPUs (AMD EPYC 9755).", "r²SCAN+rVV10 points that relax a cluster, with the search for lower states (first steps chosen on PET-OMat-S v1.0.0, corrected to them), in the DFT code, 2 runs (86 atoms): 512 to 546 s each on 16 vCPUs (AMD EPYC, Intel Xeon).", "RPBE points that relax a cluster, with the search for lower states (first steps chosen on PET-OMat-S v1.0.0, corrected to them), in the DFT code, 2 runs (86 atoms): 405 to 583 s each on 16 vCPUs (Intel Xeon).", "PBEsol points that relax a cluster, with the search for lower states (first steps chosen on PET-OMat-S v1.0.0, corrected to them), in the DFT code, 2 runs (86 atoms): 304 to 305 s each on 16 vCPUs (AMD EPYC 9755, Intel Xeon).", "r²SCAN+rVV10 single points of a cluster lifted off its slab, with the search for lower states, in the DFT code, 2 runs (2 atoms): 42 to 56 s each on 8 vCPUs (AMD EPYC 9755).", "r²SCAN+rVV10 relaxation of a clean slab (84 atoms): 321 s on 16 vCPUs (AMD EPYC).", "test of whether clusters break a slab's bonds, on the learned potential PET-MAD-S v1.6.0 (88 atoms): 78 s on 4 vCPUs (Intel Xeon).", "test of whether clusters break a slab's bonds, on the learned potential PET-OMat-S v1.0.0 (88 atoms): 118 s on 4 vCPUs (AMD EPYC).", "drawing of a cluster's random starts, 14 runs (85 to 90 atoms): 2 to 5 s each on 4 vCPUs (AMD EPYC, Intel Xeon).", "r²SCAN+rVV10 points that relax a cluster, with the search for lower states, in the DFT code (85 atoms): 498 s on 16 vCPUs (Intel Xeon).", "RPBE relaxation of a clean slab, 2 runs (84 atoms): 19 to 276 s each on 16 vCPUs (AMD EPYC).", "RPBE points that relax a cluster, with the search for lower states, in the DFT code (85 atoms): 633 s on 16 vCPUs (Intel Xeon).", "PBEsol relaxation of a clean slab, 2 runs (84 atoms): 14 to 209 s each on 16 vCPUs (AMD EPYC).", "PBEsol points that relax a cluster, with the search for lower states, in the DFT code (85 atoms): 405 s on 16 vCPUs (AMD EPYC 9755).", "r²SCAN+rVV10 single point of a clean slab, with the search for lower states, in the DFT code (84 atoms): 375 s on 16 vCPUs (AMD EPYC).", "r²SCAN+rVV10 states of a free atom in the DFT code (1 atoms): 21 s on 8 vCPUs (AMD EPYC).", "r²SCAN+rVV10 relaxation of a bulk metal in the DFT code (1 atoms): 8 s on 8 vCPUs (AMD EPYC).", "RPBE single point of a clean slab, with the search for lower states, in the DFT code (84 atoms): 190 s on 16 vCPUs (AMD EPYC).", "RPBE states of a free atom in the DFT code (1 atoms): 9 s on 8 vCPUs (AMD EPYC).", "RPBE relaxation of a bulk metal in the DFT code (1 atoms): 7 s on 8 vCPUs (AMD EPYC).", "PBEsol single point of a clean slab, with the search for lower states, in the DFT code (84 atoms): 194 s on 16 vCPUs (AMD EPYC).", "PBEsol states of a free atom in the DFT code (1 atoms): 10 s on 8 vCPUs (AMD EPYC).", "PBEsol relaxation of a bulk metal in the DFT code (1 atoms): 7 s on 8 vCPUs (AMD EPYC)."]}